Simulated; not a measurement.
{"material": "P6₃/mmc InGaO₃(11-20) on P-4m2 InGaP₂(100) [zincblende (110)]", "family": "junctions of semiconductors and insulators", "design": {"substrate": "InGaP2", "film": "InGaO3", "fit": 1}, "method": "One abrupt interface between two stoichiometric slabs in vacuum, at 0 K, with the film strained to the substrate. Indices are on the axes of each space group's standard setting. Each crystal was relaxed beforehand in r²SCAN+rVV10 in VASP. The learned potential PET-MAD ranked its faces and endings, and with D3 chose the arrangement, and but for magnetic metals and some other magnets set the film's thinning and inner displacements and each slab's far face, which DFT holds as they are. r²SCAN+rVV10 in our DFT code (PAW, 480 eV, dipole correction) relaxed up to 6 Å on each side of the interface, and the same atoms of each slab alone, for up to three pairs of endings. The values are those of the pair with the highest work of separation less the cost of its two cuts, which is the potential's less what the bare slabs gain in DFT. Band edges are those of the unstrained bulk crystals in HSE06, plus any spin–orbit shift from r²SCAN in VASP, lined up by the atoms' potentials in each slab's middle, and followed to the interface along any field there.", "check_against_measurements": {"summary": "The valence offsets were compared with published measurements on 103 pairs, whatever face was measured, and the conduction offsets on 40, many of them derived from measured gaps. They were 0.91 and 0.93 eV off (root mean square). Half of the valence offsets were within 0.38 eV, but 19 missed by over 1 eV, and the worst by 3.9 eV. Sorted afterwards, those with a face that is said to be made neutral by a partly filled plane, or with a warning of a field, did no better than predicting no change, and those with a gap of over 6 eV were about 1.2 eV off. The work and the dipole are unchecked. About a fifth of the library was added after this comparison: most of its magnets, ordered alloys and semimetals, every crystal of over 24 atoms, and those with Pr, Nd or a noble gas.", "properties": {"valence offset": {"bar": "missed, with a mean error in a change of 0.92 eV, against a bar of 0.35 and 1.76 for predicting no change", "least_change_taken_as_resolved": "0.95 eV"}, "conduction offset": {"bar": "missed, with a mean error in a change of 0.70 eV, against a bar of 0.35 and 1.42 for predicting no change", "least_change_taken_as_resolved": "0.95 eV"}}}, "warnings": ["Under this face, InGaP₂'s ordered cell has planes with unlike shares of In and Ga, where a random alloy's are alike. So its bare levels and the values belong to this ordering and ending, and needn't be the alloy's.", "InGaP₂ is a small ordered cell, which stands for a crystal whose mixed atoms are usually disordered. Its gap and band edges may differ from a random one's by a few tenths of an eV.", "Nothing tests how far the two crystals would react in time, or whether this interface could be grown. Other faces, endings or oxygen contents can give very different values."], "caution": "Some of these results are doubtful; see the notes after them.", "substrate": {"formula": "InGaP2", "space_group": "P-4m2", "lattice_lengths_A": [3.985, 3.985, 5.709], "face": "(100)", "cells_in_the_ending": 1, "outer_planes_before_relaxing": "InP, GaP at 2.0 Å", "on_the_relaxed_bare_face": "each element's outermost atom lies at a depth of 0.0 Å for P, 0.6 Å for In and 2.1 Å for Ga", "hse06_gap_eV": 1.78, "r2scan_rvv10_gap_without_spin_orbit_coupling_eV": 1.39, "spin_orbit_coupling_included": true, "bare_ionisation_energy_eV": 5.42, "bare_electron_affinity_eV": 3.64}, "film": {"formula": "InGaO3", "space_group": "P6_3/mmc", "lattice_lengths_A": [3.322, 3.322, 12.027], "face": "(11-20)", "cells_in_the_ending": 1, "outer_planes_before_relaxing": "In₂Ga₂O₆, In₂Ga₂O₆ at 1.7 Å", "on_the_relaxed_bare_face": "each element's outermost atom lies at a depth of 0.0 Å for O, 0.2 Å for In and 0.3 Å for Ga", "note": "The lattice lengths are the unstrained crystal's, and the bare levels the strained film's.", "hse06_gap_eV": 3.3, "r2scan_rvv10_gap_without_spin_orbit_coupling_eV": 2.19, "spin_orbit_coupling_included": true, "bare_ionisation_energy_eV": 7.22, "bare_electron_affinity_eV": 3.92}, "fit": "1 cell of InGaO₃(11-20) on 3 of InGaP₂(100), with [1-100] along [001], in 68.2 Å² and 182 atoms; the film is strained by −0.6% and −0.8% in the plane and +0.9% along its normal", "values": {"valence_offset_eV": -2.59, "conduction_offset_eV": -1.07, "work_of_separation_J_per_m2": 1.15, "shortest_distance_across_A": 2.05, "interface_dipole_eV": -0.8, "alignment": "staggered (type II), with the lower conduction edge in InGaO₃ and the higher valence edge in InGaP₂"}, "standard_errors": {}, "definitions": {"valence_offset_eV": "The film's valence edge less the substrate's.", "conduction_offset_eV": "The film's conduction edge less the substrate's.", "work_of_separation_J_per_m2": "The energy to part the interface into two relaxed slabs, with the film still strained.", "shortest_distance_across_A": "The shortest distance between an atom of the substrate and one of the film.", "interface_dipole_eV": "How far joining raises the film's levels against the substrate's, from where a common vacuum level puts them."}, "search": ["the learned potential PET-MAD, with D3's dispersion, relaxed 32 placings of 2 pairs of endings, and has a work of separation of 1.13 J/m² for this one", "InGaP₂ ends, before relaxing and in one cell of its face, in InP, GaP at 2.0 Å", "InGaO₃ ends, before relaxing and in one cell of its face, in In₂Ga₂O₆, In₂Ga₂O₆ at 1.7 Å", "InGaP₂'s indices are on its ordered cell's axes, and its (100) is the (110) face of its parent zincblende"], "other_endings": ["in the same DFT with InGaP₂ ending in GaP, InP at 2.0 Å, which ranks 0.16 J/m² behind: valence offset −2.56 eV, conduction offset −1.04 eV, dipole −1.10 eV and work of separation 0.99 J/m², with a bare ionisation energy of 5.76 eV for InGaP₂ and O–P nearest across (its joined cell's furthest atom, of O, moved 0.75 Å)"], "bonding": "shortest distance across 2.05 Å (O–In, the film's atom first); contacts within 1.17 times their covalent radii and 0.7 Å of both atoms' shortest: O–In 4.4 per nm² at 2.05–2.30 Å, In–P 2.9 per nm² at 2.52–2.64 Å", "structure": {"cell_A": [[0.0, 5.709, 0.0], [-11.954, 0.0, 0.0], [0.0, 0.0, 56.0]], "symbols": "Ga P In P Ga P In P Ga P In P Ga P In P Ga P In P Ga P In P Ga P In P Ga P In P Ga P In P Ga P In P Ga P In P Ga P In P Ga P In P Ga P In P Ga P In P Ga P In P Ga P In P Ga P In P In In Ga Ga O O O O O O In In Ga Ga O O O O O O In In Ga Ga O O O O O O In In Ga Ga O O O O O O In In Ga Ga O O O O O O In In Ga Ga O O O O O O In In Ga Ga O O O O O O In In Ga Ga O O O O O O In In Ga Ga O O O O O O In In Ga Ga O O O O O O In In Ga Ga O O O O O O", "substrate_atoms": 72, "positions_from_the_learned_potential_A": [[-5.98, 2.5, 8.01], [-7.97, 1.45, 7.32], [-7.97, 0.02, 9.46], [-5.98, 4.18, 9.63], [-5.97, 2.84, 11.6], [-7.97, 1.52, 11.54], [-7.97, 0.0, 13.56], [-5.98, 4.16, 13.56], [-5.98, 2.85, 15.56], [-7.97, 1.55, 15.56], [-7.97, 0.0, 17.55], [-5.98, 4.16, 17.55], [-5.98, 2.85, 19.54], [-7.97, 1.55, 19.54], [-7.97, 0.0, 21.53], [-5.98, 4.16, 21.53], [-5.98, 2.85, 23.52], [-7.97, 1.55, 23.52], [-8.01, 0.0, 25.52], [-5.99, 4.2, 25.42], [-5.99, 2.97, 27.42], [-7.96, 1.64, 27.43], [-7.82, 0.12, 29.38], [-6.04, 4.04, 29.44], [-2.0, 2.5, 8.01], [-3.99, 1.45, 7.32], [-3.98, 0.02, 9.46], [-1.99, 4.18, 9.63], [-1.99, 2.84, 11.6], [-3.98, 1.52, 11.54], [-3.98, 0.0, 13.56], [-1.99, 4.16, 13.56], [-1.99, 2.85, 15.56], [-3.98, 1.55, 15.56], [-3.98, 0.0, 17.55], [-1.99, 4.16, 17.55], [-1.99, 2.85, 19.54], [-3.98, 1.55, 19.54], [-3.98, 0.0, 21.53], [-1.99, 4.16, 21.53], [-1.99, 2.85, 23.52], [-3.98, 1.55, 23.52], [-3.96, 5.68, 25.51], [-1.96, 4.13, 25.53], [-2.01, 2.71, 27.47], [-4.05, 1.56, 27.47], [-4.12, 5.59, 29.32], [-2.12, 4.07, 29.35], [-9.97, 2.5, 8.01], [-0.0, 1.45, 7.32], [-11.95, 0.02, 9.46], [-9.96, 4.18, 9.63], [-9.96, 2.84, 11.6], [-11.95, 1.52, 11.54], [0.0, 0.0, 13.56], [-9.96, 4.16, 13.56], [-9.96, 2.85, 15.56], [0.0, 1.55, 15.56], [0.0, 0.0, 17.55], [-9.96, 4.16, 17.55], [-9.96, 2.85, 19.54], [0.0, 1.55, 19.54], [0.0, 0.0, 21.53], [-9.96, 4.16, 21.53], [-9.96, 2.85, 23.52], [0.0, 1.55, 23.52], [-11.94, 0.03, 25.57], [-9.98, 4.14, 25.54], [-9.94, 2.9, 27.6], [-11.91, 1.51, 27.63], [-0.06, 5.47, 29.53], [-9.8, 4.25, 29.59], [-2.74, 3.71, 48.48], [-8.72, 3.64, 48.48], [-0.06, 2.12, 48.41], [-6.04, 5.23, 48.4], [-0.43, 3.93, 48.57], [-6.41, 3.42, 48.57], [-1.93, 1.78, 48.68], [-4.16, 5.29, 48.65], [-7.91, 5.58, 48.68], [-10.14, 2.06, 48.65], [-3.17, 0.83, 47.04], [-9.15, 0.82, 47.04], [-0.09, 4.76, 46.93], [-6.06, 2.6, 46.93], [-11.95, 0.94, 46.92], [-5.97, 0.71, 46.92], [-2.06, 4.77, 46.76], [-4.1, 2.73, 47.03], [-8.03, 2.58, 46.76], [-10.08, 4.62, 47.03], [-3.15, 3.69, 45.24], [-9.13, 3.67, 45.24], [-0.12, 1.83, 45.23], [-6.1, 5.53, 45.23], [-0.04, 3.74, 45.28], [-6.01, 3.61, 45.28], [-2.06, 1.81, 45.3], [-4.15, 5.6, 45.24], [-8.04, 5.55, 45.29], [-10.12, 1.75, 45.24], [-3.1, 0.82, 43.59], [-9.07, 0.82, 43.59], [-0.11, 4.64, 43.59], [-6.09, 2.72, 43.59], [-0.11, 0.84, 43.59], [-6.08, 0.81, 43.59], [-2.06, 4.64, 43.59], [-4.14, 2.72, 43.59], [-8.04, 2.75, 43.59], [-10.11, 4.61, 43.59], [-3.1, 3.68, 41.92], [-9.07, 3.68, 41.92], [-0.11, 1.78, 41.92], [-6.09, 5.57, 41.92], [-0.11, 3.7, 41.92], [-6.08, 3.66, 41.92], [-2.06, 1.78, 41.92], [-4.14, 5.57, 41.92], [-8.04, 5.6, 41.92], [-10.11, 1.76, 41.92], [-3.1, 0.82, 40.24], [-9.07, 0.82, 40.24], [-0.11, 4.64, 40.24], [-6.09, 2.72, 40.24], [-0.11, 0.84, 40.24], [-6.08, 0.81, 40.24], [-2.06, 4.64, 40.24], [-4.14, 2.72, 40.24], [-8.04, 2.75, 40.24], [-10.11, 4.61, 40.24], [-3.1, 3.68, 38.57], [-9.07, 3.68, 38.57], [-0.11, 1.78, 38.57], [-6.09, 5.57, 38.57], [-0.11, 3.7, 38.57], [-6.08, 3.66, 38.57], [-2.06, 1.78, 38.57], [-4.14, 5.57, 38.57], [-8.04, 5.6, 38.57], [-10.11, 1.76, 38.57], [-3.1, 0.82, 36.89], [-9.07, 0.82, 36.89], [-0.11, 4.64, 36.89], [-6.09, 2.72, 36.89], [-0.11, 0.84, 36.89], [-6.08, 0.81, 36.89], [-2.06, 4.64, 36.89], [-4.14, 2.72, 36.89], [-8.04, 2.75, 36.89], [-10.11, 4.61, 36.89], [-3.09, 3.72, 35.2], [-9.07, 3.62, 35.19], [-0.15, 1.79, 35.28], [-6.12, 5.57, 35.25], [-0.14, 3.69, 35.24], [-6.02, 3.65, 35.22], [-2.13, 1.8, 35.11], [-4.17, 5.55, 35.29], [-8.05, 5.53, 35.15], [-10.14, 1.79, 35.3], [-3.42, 0.88, 33.55], [-9.33, 0.7, 33.61], [-0.11, 4.57, 33.57], [-6.15, 2.81, 33.54], [-11.84, 0.72, 33.74], [-5.79, 0.93, 33.66], [-2.14, 4.9, 33.6], [-4.04, 2.89, 33.19], [-8.06, 2.42, 33.66], [-10.04, 4.42, 33.34], [-2.69, 3.91, 31.81], [-8.71, 3.21, 31.75], [-11.85, 1.66, 32.07], [-6.03, 0.06, 31.96], [-0.62, 3.31, 32.31], [-6.77, 4.15, 32.4], [-0.99, 0.59, 31.15], [-4.16, 0.03, 31.61], [-7.28, 1.11, 31.16], [-10.04, 1.55, 31.81]], "relaxed_positions_A": [[-5.98, 2.5, 8.01], [-7.97, 1.45, 7.32], [-7.97, 0.02, 9.46], [-5.98, 4.18, 9.63], [-5.97, 2.84, 11.6], [-7.97, 1.52, 11.54], [-7.97, 0.0, 13.56], [-5.98, 4.16, 13.56], [-5.98, 2.85, 15.56], [-7.97, 1.55, 15.56], [-7.97, 0.0, 17.55], [-5.98, 4.16, 17.55], [-5.98, 2.85, 19.54], [-7.97, 1.55, 19.54], [-7.97, 0.0, 21.53], [-5.98, 4.16, 21.53], [-5.98, 2.85, 23.52], [-7.97, 1.55, 23.52], [-8.01, 0.0, 25.51], [-5.99, 4.2, 25.43], [-5.99, 2.96, 27.41], [-7.96, 1.64, 27.43], [-7.82, 0.05, 29.32], [-6.02, 4.0, 29.47], [-2.0, 2.5, 8.01], [-3.99, 1.45, 7.32], [-3.98, 0.02, 9.46], [-1.99, 4.18, 9.63], [-1.99, 2.84, 11.6], [-3.98, 1.52, 11.54], [-3.98, 0.0, 13.56], [-1.99, 4.16, 13.56], [-1.99, 2.85, 15.56], [-3.98, 1.55, 15.56], [-3.98, 0.0, 17.55], [-1.99, 4.16, 17.55], [-1.99, 2.85, 19.54], [-3.98, 1.55, 19.54], [-3.98, 0.0, 21.53], [-1.99, 4.16, 21.53], [-1.99, 2.85, 23.52], [-3.98, 1.55, 23.52], [-3.96, 5.68, 25.51], [-1.96, 4.13, 25.54], [-2.0, 2.69, 27.47], [-4.05, 1.55, 27.48], [-4.1, 5.59, 29.33], [-2.13, 4.04, 29.37], [-9.97, 2.5, 8.01], [-0.0, 1.45, 7.32], [-11.95, 0.02, 9.46], [-9.96, 4.18, 9.63], [-9.96, 2.84, 11.6], [-11.95, 1.52, 11.54], [0.0, 0.0, 13.56], [-9.96, 4.16, 13.56], [-9.96, 2.85, 15.56], [0.0, 1.55, 15.56], [0.0, 0.0, 17.55], [-9.96, 4.16, 17.55], [-9.96, 2.85, 19.54], [0.0, 1.55, 19.54], [0.0, 0.0, 21.53], [-9.96, 4.16, 21.53], [-9.96, 2.85, 23.52], [0.0, 1.55, 23.52], [-11.94, 0.02, 25.56], [-9.98, 4.14, 25.55], [-9.94, 2.9, 27.6], [-11.9, 1.49, 27.65], [-0.07, 5.47, 29.56], [-9.8, 4.21, 29.62], [-2.76, 3.74, 48.5], [-8.74, 3.67, 48.5], [-0.08, 2.15, 48.42], [-6.06, 5.27, 48.42], [-0.45, 3.96, 48.59], [-6.43, 3.45, 48.59], [-1.95, 1.81, 48.7], [-4.18, 5.32, 48.66], [-7.93, 5.61, 48.7], [-10.16, 2.09, 48.66], [-3.19, 0.86, 47.06], [-9.17, 0.85, 47.06], [-0.11, 4.79, 46.95], [-6.08, 2.63, 46.95], [-11.97, 0.97, 46.93], [-5.99, 0.74, 46.93], [-2.08, 4.8, 46.78], [-4.12, 2.76, 47.04], [-8.05, 2.61, 46.77], [-10.1, 4.65, 47.04], [-3.17, 3.72, 45.26], [-9.15, 3.7, 45.26], [-0.14, 1.86, 45.24], [-6.12, 5.56, 45.24], [-0.06, 3.77, 45.3], [-6.03, 3.64, 45.3], [-2.08, 1.84, 45.31], [-4.17, 5.63, 45.25], [-8.06, 5.58, 45.31], [-10.14, 1.78, 45.25], [-3.12, 0.85, 43.61], [-9.09, 0.85, 43.61], [-0.13, 4.67, 43.61], [-6.11, 2.75, 43.61], [-0.13, 0.87, 43.61], [-6.1, 0.84, 43.61], [-2.08, 4.67, 43.61], [-4.15, 2.75, 43.61], [-8.06, 2.78, 43.61], [-10.13, 4.64, 43.61], [-3.12, 3.71, 41.93], [-9.09, 3.71, 41.93], [-0.13, 1.81, 41.93], [-6.11, 5.6, 41.93], [-0.13, 3.73, 41.93], [-6.1, 3.69, 41.93], [-2.08, 1.81, 41.93], [-4.15, 5.6, 41.93], [-8.06, 5.63, 41.93], [-10.13, 1.79, 41.93], [-3.12, 0.85, 40.26], [-9.09, 0.85, 40.26], [-0.13, 4.67, 40.26], [-6.11, 2.75, 40.26], [-0.13, 0.87, 40.26], [-6.1, 0.84, 40.26], [-2.08, 4.67, 40.26], [-4.15, 2.75, 40.26], [-8.06, 2.78, 40.26], [-10.13, 4.64, 40.26], [-3.12, 3.71, 38.58], [-9.09, 3.71, 38.58], [-0.13, 1.81, 38.58], [-6.11, 5.6, 38.58], [-0.13, 3.73, 38.58], [-6.1, 3.69, 38.58], [-2.08, 1.81, 38.58], [-4.15, 5.6, 38.58], [-8.06, 5.63, 38.58], [-10.13, 1.79, 38.58], [-3.12, 0.85, 36.91], [-9.09, 0.85, 36.91], [-0.13, 4.67, 36.91], [-6.11, 2.75, 36.91], [-0.13, 0.87, 36.91], [-6.1, 0.84, 36.91], [-2.08, 4.67, 36.91], [-4.15, 2.75, 36.91], [-8.06, 2.78, 36.91], [-10.13, 4.64, 36.91], [-3.09, 3.74, 35.21], [-9.07, 3.65, 35.17], [-0.17, 1.82, 35.28], [-6.13, 5.6, 35.26], [-0.2, 3.71, 35.27], [-6.05, 3.68, 35.24], [-2.15, 1.82, 35.15], [-4.19, 5.58, 35.3], [-8.05, 5.57, 35.18], [-10.16, 1.82, 35.32], [-3.41, 0.91, 33.56], [-9.36, 0.73, 33.63], [-0.1, 4.61, 33.6], [-6.14, 2.84, 33.57], [-11.89, 0.78, 33.74], [-5.81, 0.96, 33.66], [-2.14, 4.93, 33.62], [-4.04, 2.92, 33.23], [-8.06, 2.44, 33.62], [-10.11, 4.48, 33.46], [-2.67, 3.94, 31.83], [-8.48, 2.99, 31.55], [-11.85, 1.71, 32.07], [-6.02, 0.09, 31.97], [-0.61, 3.35, 32.33], [-6.73, 4.16, 32.39], [-1.01, 0.64, 31.16], [-4.16, 0.07, 31.62], [-7.27, 1.13, 31.11], [-10.04, 1.55, 31.81]], "largest_force_eV_per_A": 0.076}, "notes_on_the_results": {"warnings": ["The joined cell has rearranged, moving an atom of O in InGaO₃ by 1.7 Å, and another search could end elsewhere.", "The crystals have begun to react or mix, and the values include that. These atoms have lost at least half of their shortest bonds to their own crystal, and are bonded to the other: 1 O of InGaO₃ (from In to In)."]}, "run_times": ["structure search with the learned potential PET-MAD and D3 (182 atoms): 576 s on 16 vCPUs (AMD EPYC).", "r²SCAN+rVV10 potentials and edges of a bulk crystal in our DFT code, 2 runs (4 to 10 atoms): 5 to 6 s each on 16 vCPUs (AMD EPYC).", "HSE06 band edges of a bulk crystal in our DFT code, 2 runs (4 to 10 atoms): 8 s each on 16 vCPUs (AMD EPYC).", "r²SCAN+rVV10 relaxation of a slab in our DFT code, 5 runs (72 to 182 atoms): 59 to 530 s each on 16 vCPUs (AMD EPYC, Intel Xeon).", "r²SCAN+rVV10 single point of a slab in our DFT code, 5 runs (72 to 182 atoms): 29 to 281 s each on 16 vCPUs (AMD EPYC)."]}